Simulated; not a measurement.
{"material": "Pmmn Cu₃Al(100) on P2₁/m TiS₃(001)", "family": "metals on semiconductors and insulators", "design": {"substrate": "TiS3", "film": "Cu3Al", "fit": 1}, "method": "One abrupt interface between two stoichiometric slabs in vacuum, at 0 K, with the film strained to the substrate. Indices are on the axes of each space group's standard setting. Each crystal was relaxed beforehand in r²SCAN+rVV10 in VASP. The learned potential PET-MAD ranked its faces and endings, and with D3 chose the arrangement, and but for magnetic metals and some other magnets set the film's thinning and inner displacements and each slab's far face, which DFT holds as they are. r²SCAN+rVV10 in our DFT code (PAW, 480 eV, dipole correction) relaxed up to 6 Å on each side of the interface, and the same atoms of each slab alone, for up to three pairs of endings. The values are those of the pair with the highest work of separation less the cost of its two cuts, which is the potential's less what the bare slabs gain in DFT. Band edges are those of the unstrained bulk crystals in HSE06, plus any spin–orbit shift from r²SCAN in VASP, lined up by the atoms' potentials in each slab's middle, and followed to the interface along any field there.", "check_against_measurements": {"summary": "The barriers were compared with published measurements on 249 pairs, whatever face was measured and with a pair's two barriers related by its measured gap, and were 0.45 eV off for electrons and 0.53 for holes (root mean square), with the largest misses on wide gaps. Their differences between two substrates under one metal beat predicting none, though for electrons only narrowly without the gaps of over 5 eV, but those between two metals on one substrate didn't: they were 0.44 eV off against 0.38, though 70% of those measured at 0.2 eV or more had the right sign. The works were compared with those of 62 pairs, mostly from liquid drops on ceramics or glass and then raised by 28% (the median by which the solid metals' calculated surface energies exceed their liquids' measured surface tensions), and were 0.76 J/m² too high on average, most of all on nitrides, SiC and diamond, and their differences were worse than predicting none (1.04 against 0.54 J/m²). The dipole is unchecked. Where two metals' barriers were calculated to differ by 0.65 eV or more, the measured difference was typically a third of that, so a ranking of metals is the calculation's, and may not hold in real contacts. The 25 electron barriers that were calculated at 0.6 eV or less, with 1.5 eV or more for holes, were 0.5 eV too low on average. About a fifth of the library was added after this comparison: most of its magnets, ordered alloys and semimetals, every crystal of over 24 atoms, and those with Pr, Nd or a noble gas. Eleven electron barriers with those metals, seven of them Cr's, were then 0.77 eV off, or 0.43 without Cr on BN, which was 2.2 eV too low. Three more were stopped unfinished.", "properties": {"electron barrier": {"bar": "missed, with an error in a change of substrate of 0.63 eV, against a bar of 0.40 and 1.31 for predicting no change", "least_change_taken_as_resolved": "0.65 eV"}, "hole barrier": {"bar": "missed, with an error in a change of substrate of 0.80 eV, against a bar of 0.40 and 1.71 for predicting no change", "least_change_taken_as_resolved": "0.8 eV"}}, "failed": {"a barrier's change between two metals on one substrate": "an error of 0.44 eV, against a bar of 0.40 and 0.38 for predicting no change", "work of separation": "an error in a change of 1.04 J/m², against a bar of 0.45 and 0.54 for predicting no change"}}, "known_limit": "Against measurements of liquid metals on crystals with a gap, this method's works of separation did worse than predicting no change. They are those of ideal, clean faces, and can be many times the measured ones, above all on diamond, SiC and nitrides.", "warnings": ["Nothing tests how far the two crystals would react in time, or whether this interface could be grown. Other faces, endings or oxygen contents can give very different values."], "caution": "Some of these results are doubtful; see the notes after them.", "substrate": {"formula": "TiS3", "space_group": "P2_1/m", "lattice_lengths_A": [4.988, 3.403, 8.81], "face": "(001)", "cells_in_the_ending": 1, "outer_planes_before_relaxing": "S₂, Ti at 1.5 Å, S at 2.4 Å", "on_the_relaxed_bare_face": "each element's outermost atom lies at a depth of 0.0 Å for S and 1.5 Å for Ti", "hse06_gap_eV": 1.09, "r2scan_rvv10_gap_without_spin_orbit_coupling_eV": 0.49, "spin_orbit_coupling_included": false, "bare_ionisation_energy_eV": 5.85, "bare_electron_affinity_eV": 4.76}, "film": {"formula": "Cu3Al", "space_group": "Pmmn", "lattice_lengths_A": [4.175, 5.096, 4.498], "face": "(100)", "cells_in_the_ending": 1, "outer_planes_before_relaxing": "Cu₃Al, Cu₃Al at 2.1 Å", "on_the_relaxed_bare_face": "each element's outermost atom lies at a depth of 0.0 Å for Al and 0.1 Å for Cu", "note": "The lattice lengths are the unstrained crystal's, and the bare levels the strained film's.", "bare_work_function_eV": 4.93}, "fit": "3 cells of Cu₃Al(100) on 4 of TiS₃(001), with [010] along [100], in 67.9 Å² and 168 atoms; the film is strained by +0.9% and −2.1% in the plane and +0.4% along its normal", "values": {"electron_barrier_eV": 0.21, "hole_barrier_eV": 0.88, "work_of_separation_J_per_m2": 0.79, "shortest_distance_across_A": 2.28, "interface_dipole_eV": -0.04}, "standard_errors": {"electron_barrier_eV": 0.2, "hole_barrier_eV": 0.2, "interface_dipole_eV": 0.2}, "definitions": {"electron_barrier_eV": "The substrate's conduction edge less the Fermi level.", "hole_barrier_eV": "The Fermi level less the substrate's valence edge.", "work_of_separation_J_per_m2": "The energy to part the interface into two relaxed slabs, with the film still strained.", "shortest_distance_across_A": "The shortest distance between an atom of the substrate and one of the film.", "interface_dipole_eV": "How far joining raises the film's levels against the substrate's, from where a common vacuum level puts them.", "standard_errors": "Rough allowances for tied endings, a field in a slab, charge in r²SCAN's bands or a semimetal's gap on the k-mesh. They aren't statistical, and leave out the method's own error."}, "search": ["the learned potential PET-MAD, with D3's dispersion, relaxed 32 placings, and has a work of separation of 1.17 J/m² for this one", "TiS₃ ends, before relaxing and in one cell of its face, in S₂, Ti at 1.5 Å, S at 2.4 Å", "Cu₃Al ends, before relaxing and in one cell of its face, in Cu₃Al, Cu₃Al at 2.1 Å"], "other_endings": [], "bonding": "shortest distance across 2.28 Å (Cu–S, the film's atom first); contacts within 1.17 times their covalent radii and 0.7 Å of both atoms' shortest: Cu–S 13.3 per nm² at 2.28–2.52 Å, Al–S 4.4 per nm² at 2.32–2.47 Å", "structure": {"cell_A": [[0.0, 4.988, 0.0], [-13.611, 0.0, 0.0], [0.0, 0.0, 50.4]], "symbols": "S S Ti S S Ti S S S S Ti S S Ti S S S S Ti S S Ti S S S S Ti S S Ti S S S S Ti S S Ti S S S S Ti S S Ti S S S S Ti S S Ti S S S S Ti S S Ti S S S S Ti S S Ti S S S S Ti S S Ti S S S S Ti S S Ti S S S S Ti S S Ti S S Cu Cu Cu Al Cu Cu Cu Al Cu Cu Cu Al Cu Cu Cu Al Cu Cu Cu Al Cu Cu Cu Al Cu Cu Cu Al Cu Cu Cu Al Cu Cu Cu Al Cu Cu Cu Al Cu Cu Cu Al Cu Cu Cu Al Cu Cu Cu Al Cu Cu Cu Al Cu Cu Cu Al Cu Cu Cu Al Cu Cu Cu Al Cu Cu Cu Al", "substrate_atoms": 96, "positions_from_the_learned_potential_A": [[-9.35, 4.88, 7.33], [-9.36, 1.92, 7.33], [-7.66, 0.9, 8.83], [-7.66, 3.4, 9.73], [-9.36, 0.9, 10.59], [-9.36, 3.39, 11.49], [-7.66, 2.37, 12.97], [-7.66, 4.4, 13.0], [-9.36, 1.03, 16.04], [-9.36, 3.06, 16.06], [-7.66, 2.03, 17.55], [-7.66, 4.53, 18.45], [-9.36, 2.03, 19.33], [-9.36, 4.53, 20.22], [-7.66, 3.51, 21.71], [-7.66, 0.55, 21.74], [-9.36, 2.17, 24.77], [-9.36, 4.2, 24.8], [-7.66, 3.17, 26.29], [-7.65, 0.65, 27.2], [-9.37, 3.14, 28.04], [-9.34, 0.61, 28.98], [-7.65, 4.32, 30.34], [-7.65, 1.81, 30.34], [-5.95, 4.88, 7.33], [-5.96, 1.92, 7.33], [-4.25, 0.9, 8.83], [-4.25, 3.4, 9.73], [-5.95, 0.9, 10.59], [-5.96, 3.39, 11.49], [-4.25, 2.37, 12.97], [-4.25, 4.4, 13.0], [-5.96, 1.03, 16.04], [-5.96, 3.06, 16.06], [-4.25, 2.03, 17.55], [-4.25, 4.53, 18.45], [-5.96, 2.03, 19.33], [-5.96, 4.53, 20.22], [-4.25, 3.51, 21.71], [-4.25, 0.55, 21.74], [-5.96, 2.17, 24.77], [-5.96, 4.2, 24.8], [-4.25, 3.17, 26.29], [-4.25, 0.68, 27.23], [-5.94, 3.15, 28.04], [-5.96, 0.62, 28.98], [-4.24, 4.39, 30.49], [-4.29, 1.91, 30.52], [-2.55, 4.88, 7.33], [-2.56, 1.92, 7.33], [-0.85, 0.9, 8.83], [-0.85, 3.4, 9.73], [-2.55, 0.9, 10.59], [-2.55, 3.39, 11.49], [-0.85, 2.37, 12.97], [-0.85, 4.4, 13.0], [-2.55, 1.03, 16.04], [-2.55, 3.06, 16.06], [-0.85, 2.03, 17.55], [-0.85, 4.53, 18.45], [-2.55, 2.03, 19.33], [-2.55, 4.53, 20.22], [-0.85, 3.51, 21.71], [-0.85, 0.55, 21.74], [-2.55, 2.17, 24.77], [-2.55, 4.2, 24.8], [-0.85, 3.17, 26.29], [-0.85, 0.71, 27.22], [-2.57, 3.19, 28.05], [-2.56, 0.76, 28.99], [-0.85, 4.49, 30.29], [-0.84, 1.99, 30.38], [-12.76, 4.88, 7.33], [-12.77, 1.92, 7.33], [-11.06, 0.9, 8.83], [-11.06, 3.4, 9.73], [-12.76, 0.9, 10.59], [-12.76, 3.39, 11.49], [-11.06, 2.37, 12.97], [-11.06, 4.4, 13.0], [-12.76, 1.03, 16.04], [-12.76, 3.06, 16.06], [-11.06, 2.03, 17.55], [-11.06, 4.53, 18.45], [-12.76, 2.03, 19.33], [-12.76, 4.53, 20.22], [-11.06, 3.51, 21.71], [-11.06, 0.55, 21.74], [-12.76, 2.17, 24.77], [-12.76, 4.2, 24.8], [-11.06, 3.17, 26.29], [-11.06, 0.68, 27.23], [-12.74, 3.19, 28.05], [-12.74, 0.74, 29.0], [-11.07, 4.36, 30.49], [-11.02, 1.88, 30.5], [-3.96, 4.97, 42.97], [-1.69, 3.72, 42.97], [-1.69, 1.23, 42.98], [-3.97, 2.48, 43.07], [-0.87, 2.48, 40.89], [-3.15, 3.72, 40.9], [-3.14, 1.24, 40.9], [-0.88, 4.97, 40.9], [-3.95, 4.97, 38.82], [-1.69, 3.73, 38.82], [-1.69, 1.23, 38.82], [-3.95, 2.48, 38.82], [-0.89, 2.47, 36.74], [-3.13, 3.73, 36.75], [-3.14, 1.24, 36.75], [-0.88, 4.97, 36.73], [-3.97, 0.01, 34.68], [-1.68, 3.71, 34.64], [-1.71, 1.22, 34.66], [-3.96, 2.5, 34.72], [-0.86, 2.44, 32.63], [-3.13, 3.78, 32.66], [-3.15, 1.31, 32.64], [-0.87, 4.97, 32.58], [-8.5, 4.97, 42.97], [-6.23, 3.72, 42.97], [-6.23, 1.23, 42.98], [-8.5, 2.48, 43.07], [-5.41, 2.48, 40.89], [-7.68, 3.72, 40.9], [-7.68, 1.24, 40.9], [-5.42, 4.97, 40.9], [-8.49, 4.97, 38.82], [-6.23, 3.73, 38.82], [-6.23, 1.23, 38.82], [-8.49, 2.48, 38.82], [-5.42, 2.47, 36.75], [-7.68, 3.72, 36.74], [-7.68, 1.23, 36.75], [-5.42, 4.96, 36.74], [-8.47, 4.98, 34.66], [-6.24, 3.69, 34.64], [-6.24, 1.2, 34.66], [-8.48, 2.49, 34.68], [-5.41, 2.38, 32.65], [-7.68, 3.74, 32.58], [-7.68, 1.25, 32.59], [-5.41, 4.89, 32.6], [-13.04, 4.97, 42.97], [-10.77, 3.72, 42.97], [-10.77, 1.23, 42.98], [-13.04, 2.48, 43.07], [-9.94, 2.48, 40.89], [-12.22, 3.72, 40.9], [-12.22, 1.24, 40.9], [-9.95, 4.97, 40.9], [-13.03, 4.97, 38.82], [-10.77, 3.73, 38.82], [-10.77, 1.23, 38.82], [-13.02, 2.48, 38.82], [-9.95, 2.47, 36.75], [-12.22, 3.73, 36.74], [-12.22, 1.24, 36.75], [-9.95, 4.96, 36.75], [-13.03, 0.01, 34.64], [-10.76, 3.69, 34.69], [-10.76, 1.19, 34.69], [-13.03, 2.5, 34.69], [-9.93, 2.38, 32.67], [-12.22, 3.78, 32.65], [-12.19, 1.3, 32.63], [-9.95, 4.89, 32.62]], "relaxed_positions_A": [[-9.35, 4.88, 7.33], [-9.36, 1.92, 7.33], [-7.66, 0.9, 8.83], [-7.66, 3.4, 9.73], [-9.36, 0.9, 10.59], [-9.36, 3.39, 11.49], [-7.66, 2.37, 12.97], [-7.66, 4.4, 13.0], [-9.36, 1.03, 16.04], [-9.36, 3.06, 16.06], [-7.66, 2.03, 17.55], [-7.66, 4.53, 18.45], [-9.36, 2.03, 19.33], [-9.36, 4.53, 20.22], [-7.66, 3.51, 21.71], [-7.66, 0.55, 21.74], [-9.36, 2.17, 24.77], [-9.36, 4.2, 24.8], [-7.66, 3.17, 26.29], [-7.66, 0.64, 27.21], [-9.37, 3.14, 28.04], [-9.35, 0.58, 29.0], [-7.66, 4.27, 30.32], [-7.66, 1.76, 30.33], [-5.95, 4.88, 7.33], [-5.96, 1.92, 7.33], [-4.25, 0.9, 8.83], [-4.25, 3.4, 9.73], [-5.95, 0.9, 10.59], [-5.96, 3.39, 11.49], [-4.25, 2.37, 12.97], [-4.25, 4.4, 13.0], [-5.96, 1.03, 16.04], [-5.96, 3.06, 16.06], [-4.25, 2.03, 17.55], [-4.25, 4.53, 18.45], [-5.96, 2.03, 19.33], [-5.96, 4.53, 20.22], [-4.25, 3.51, 21.71], [-4.25, 0.55, 21.74], [-5.96, 2.17, 24.77], [-5.96, 4.2, 24.8], [-4.25, 3.17, 26.29], [-4.25, 0.68, 27.24], [-5.94, 3.14, 28.04], [-5.97, 0.58, 29.0], [-4.23, 4.39, 30.47], [-4.31, 1.92, 30.51], [-2.55, 4.88, 7.33], [-2.56, 1.92, 7.33], [-0.85, 0.9, 8.83], [-0.85, 3.4, 9.73], [-2.55, 0.9, 10.59], [-2.55, 3.39, 11.49], [-0.85, 2.37, 12.97], [-0.85, 4.4, 13.0], [-2.55, 1.03, 16.04], [-2.55, 3.06, 16.06], [-0.85, 2.03, 17.55], [-0.85, 4.53, 18.45], [-2.55, 2.03, 19.33], [-2.55, 4.53, 20.22], [-0.85, 3.51, 21.71], [-0.85, 0.55, 21.74], [-2.55, 2.17, 24.77], [-2.55, 4.2, 24.8], [-0.85, 3.17, 26.29], [-0.85, 0.71, 27.23], [-2.57, 3.19, 28.05], [-2.56, 0.78, 29.02], [-0.85, 4.52, 30.27], [-0.85, 2.02, 30.35], [-12.76, 4.88, 7.33], [-12.77, 1.92, 7.33], [-11.06, 0.9, 8.83], [-11.06, 3.4, 9.73], [-12.76, 0.9, 10.59], [-12.76, 3.39, 11.49], [-11.06, 2.37, 12.97], [-11.06, 4.4, 13.0], [-12.76, 1.03, 16.04], [-12.76, 3.06, 16.06], [-11.06, 2.03, 17.55], [-11.06, 4.53, 18.45], [-12.76, 2.03, 19.33], [-12.76, 4.53, 20.22], [-11.06, 3.51, 21.71], [-11.06, 0.55, 21.74], [-12.76, 2.17, 24.77], [-12.76, 4.2, 24.8], [-11.06, 3.17, 26.29], [-11.06, 0.68, 27.23], [-12.74, 3.19, 28.04], [-12.74, 0.77, 29.01], [-11.08, 4.38, 30.47], [-11.0, 1.9, 30.49], [-3.96, 4.98, 42.99], [-1.69, 3.73, 42.99], [-1.69, 1.23, 42.99], [-3.96, 2.48, 43.09], [-0.86, 2.48, 40.9], [-3.14, 3.72, 40.91], [-3.14, 1.24, 40.91], [-0.87, 4.98, 40.92], [-3.95, 4.97, 38.83], [-1.69, 3.73, 38.83], [-1.69, 1.23, 38.83], [-3.94, 2.48, 38.83], [-0.88, 2.47, 36.74], [-3.12, 3.74, 36.74], [-3.12, 1.25, 36.75], [-0.86, 4.97, 36.73], [-3.98, 0.02, 34.67], [-1.69, 3.71, 34.64], [-1.72, 1.21, 34.64], [-3.97, 2.51, 34.72], [-0.85, 2.43, 32.6], [-3.12, 3.8, 32.65], [-3.14, 1.33, 32.61], [-0.84, 4.95, 32.55], [-8.49, 4.98, 42.99], [-6.22, 3.73, 42.99], [-6.22, 1.23, 42.99], [-8.5, 2.48, 43.09], [-5.4, 2.48, 40.9], [-7.68, 3.72, 40.91], [-7.67, 1.24, 40.91], [-5.41, 4.98, 40.92], [-8.48, 4.97, 38.83], [-6.22, 3.73, 38.83], [-6.22, 1.23, 38.83], [-8.48, 2.48, 38.83], [-5.42, 2.47, 36.74], [-7.66, 3.73, 36.74], [-7.66, 1.25, 36.74], [-5.4, 4.96, 36.73], [-8.48, 5.01, 34.65], [-6.25, 3.7, 34.62], [-6.25, 1.21, 34.63], [-8.51, 2.51, 34.67], [-5.4, 2.41, 32.63], [-7.67, 3.79, 32.56], [-7.67, 1.3, 32.57], [-5.4, 4.92, 32.56], [-13.03, 4.98, 42.99], [-10.76, 3.73, 42.99], [-10.76, 1.23, 42.99], [-13.03, 2.48, 43.09], [-9.94, 2.48, 40.9], [-12.21, 3.72, 40.91], [-12.21, 1.24, 40.91], [-9.95, 4.98, 40.92], [-13.02, 4.97, 38.83], [-10.76, 3.73, 38.83], [-10.76, 1.23, 38.83], [-13.02, 2.48, 38.83], [-9.94, 2.47, 36.75], [-12.21, 3.73, 36.74], [-12.21, 1.25, 36.75], [-9.93, 4.96, 36.74], [-13.04, 0.02, 34.64], [-10.77, 3.71, 34.68], [-10.77, 1.2, 34.69], [-13.04, 2.5, 34.68], [-9.94, 2.4, 32.65], [-12.2, 3.78, 32.64], [-12.18, 1.31, 32.61], [-9.93, 4.9, 32.59]], "largest_force_eV_per_A": 0.036}, "notes_on_the_results": {"warnings": ["The Fermi level has reached r²SCAN's own conduction band, whose carriers hold it back, so the barriers are less sure. The edges are read just behind the relaxed atoms."]}, "run_times": ["structure search with the learned potential PET-MAD and D3 (168 atoms): 205 s on 16 vCPUs (Intel Xeon).", "r²SCAN+rVV10 potentials and edges of a bulk crystal in our DFT code (8 atoms): 4 s on 16 vCPUs (AMD EPYC).", "HSE06 band edges of a bulk crystal in our DFT code (8 atoms): 6 s on 16 vCPUs (AMD EPYC).", "r²SCAN+rVV10 relaxation of a slab in our DFT code, 3 runs (72 to 168 atoms): 111 to 823 s each on 16 vCPUs (AMD EPYC, Intel Xeon).", "r²SCAN+rVV10 single point of a slab in our DFT code (168 atoms): 217 s on 60 vCPUs (AMD EPYC).", "r²SCAN+rVV10 single point of a slab in our DFT code, 2 runs (72 to 96 atoms): 109 to 237 s each on 16 vCPUs (Intel Xeon)."]}